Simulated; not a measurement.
{"series": "Wet etching by F⁻, with 3 further water molecules: Si–CH₃, with OH or F on the centre", "what_changes": "the number of F groups on the centre", "about": "These values are gathered from the members' own records, and the series may have further members that aren't given here. A pair of members is compared in the methods that have both. The methods disagree on it if two put it in opposite orders, each by more than any stated margin, and it's otherwise too close to tell if one is within that margin. Signs are counted likewise. A percentage is null where the mean size is within the margin. Agreement between methods doesn't show that they're right.", "quantities": [{"quantity": "the free-energy barrier at 25 °C, in kJ/mol, as the largest rise from the separate reactants, their complex or an intermediate", "methods_and_checks": ["Each cluster is a free molecule, whose name gives the bond that breaks after a dash, or as atoms 1 and 2 of its SMILES, and one step's rate isn't a film's etch rate. The functionals' values are def2-TZVPD single points by PySCF 2.15.1, in SMD water unless another continuum is named, on B3LYP-D4's structures, which a learned potential proposed, and with B3LYP-D4's vibrations. Any CCSD(T) is Psi4 1.11's DLPNO, with MP2's correction to the basis limit and ωB97M-V's solvation. The separate reactants are the cluster alone, and the etchant with its waters, each at 1 mol/L but for water, which is pure. Every method's barrier is along the path whose top is the lowest found by ωB97M-V, though it may start from a minimum beside that path, and every method's highest free energy is on that same path, which needn't be the lowest by the other methods. These calculations missed their check against measurements. ωB97M-V's barriers are 13 kJ/mol (17%) off on average for molecules in water, and order 49 of 53 clearly different pairs rightly, but its differences are about as far off as the measured ones are large. Against films' etch rates it's 27 kJ/mol (30%) off for Si, Ge and their compounds, and 44 (54%) too low for metals' oxides. It orders only 24 of 35 clear pairs of films rightly, and wrongly makes nitride faster than silica in dilute HF, and Ge slower than Si in H₂O₂."], "members": [{"member": "Si(OH)₃–CH₃", "note": "Associative.", "ωB97M-V": 158.2, "PBE0-D3(BJ)": 156.2, "r²SCAN-D4": 146.7, "LC-ωPBE-D3(BJ)": 173.5, "CCSD(T)": 160.3, "ωB97M-V in C-PCM": 150.0}, {"member": "Si(OH)₂F–CH₃", "note": "Associative.", "ωB97M-V": 172.5, "PBE0-D3(BJ)": 169.2, "r²SCAN-D4": 151.7, "LC-ωPBE-D3(BJ)": 188.3, "CCSD(T)": 176.7, "ωB97M-V in C-PCM": 162.7}, {"member": "Si(OH)F₂–CH₃", "note": "Associative.", "ωB97M-V": 151.5, "PBE0-D3(BJ)": 153.3, "r²SCAN-D4": 135.7, "LC-ωPBE-D3(BJ)": 159.3, "CCSD(T)": 161.5, "ωB97M-V in C-PCM": 143.3}, {"member": "SiF₃–CH₃", "note": "Associative.", "ωB97M-V": 126.2, "PBE0-D3(BJ)": 125.4, "r²SCAN-D4": 111.0, "LC-ωPBE-D3(BJ)": 128.9, "CCSD(T)": 135.1, "ωB97M-V in C-PCM": 124.0}], "agreement": {"margin": 4.0, "all methods": {"on_each_member's_sign": {"agree": 4, "disagree": 0}, "on_each_pair's_order": {"agree": 5, "disagree": 0, "too_close_to_tell": 1}}, "PBE0-D3(BJ) against ωB97M-V": {"on_each_member's_sign": {"agree": 4, "disagree": 0}, "on_each_pair's_order": {"agree": 5, "disagree": 0, "too_close_to_tell": 1}, "mean_difference": -1.07, "mean_absolute_difference_as_percent_of_the_mean_size": 1.3, "mean_absolute_difference_in_changes_between_members_as_percent_of_their_mean_size": 11.3}, "r²SCAN-D4 against ωB97M-V": {"on_each_member's_sign": {"agree": 4, "disagree": 0}, "on_each_pair's_order": {"agree": 6, "disagree": 0}, "mean_difference": -15.8, "mean_absolute_difference_as_percent_of_the_mean_size": 10.4, "mean_absolute_difference_in_changes_between_members_as_percent_of_their_mean_size": 19.6}, "LC-ωPBE-D3(BJ) against ωB97M-V": {"on_each_member's_sign": {"agree": 4, "disagree": 0}, "on_each_pair's_order": {"agree": 6, "disagree": 0}, "mean_difference": 10.4, "mean_absolute_difference_as_percent_of_the_mean_size": 6.8, "mean_absolute_difference_in_changes_between_members_as_percent_of_their_mean_size": 32.1}, "CCSD(T) against ωB97M-V": {"on_each_member's_sign": {"agree": 4, "disagree": 0}, "on_each_pair's_order": {"agree": 5, "disagree": 0, "too_close_to_tell": 1}, "mean_difference": 6.3, "mean_absolute_difference_as_percent_of_the_mean_size": 4.1, "mean_absolute_difference_in_changes_between_members_as_percent_of_their_mean_size": 19.5}, "ωB97M-V in C-PCM against ωB97M-V": {"on_each_member's_sign": {"agree": 4, "disagree": 0}, "on_each_pair's_order": {"agree": 6, "disagree": 0}, "mean_difference": -7.1, "mean_absolute_difference_as_percent_of_the_mean_size": 4.7, "mean_absolute_difference_in_changes_between_members_as_percent_of_their_mean_size": 15.7}}}, {"quantity": "the path's highest free energy above the separate reactants at 25 °C, in kJ/mol", "methods_and_checks": ["Each cluster is a free molecule, whose name gives the bond that breaks after a dash, or as atoms 1 and 2 of its SMILES, and one step's rate isn't a film's etch rate. The functionals' values are def2-TZVPD single points by PySCF 2.15.1, in SMD water unless another continuum is named, on B3LYP-D4's structures, which a learned potential proposed, and with B3LYP-D4's vibrations. Any CCSD(T) is Psi4 1.11's DLPNO, with MP2's correction to the basis limit and ωB97M-V's solvation. The separate reactants are the cluster alone, and the etchant with its waters, each at 1 mol/L but for water, which is pure. Every method's barrier is along the path whose top is the lowest found by ωB97M-V, though it may start from a minimum beside that path, and every method's highest free energy is on that same path, which needn't be the lowest by the other methods. These calculations missed their check against measurements. ωB97M-V's barriers are 13 kJ/mol (17%) off on average for molecules in water, and order 49 of 53 clearly different pairs rightly, but its differences are about as far off as the measured ones are large. Against films' etch rates it's 27 kJ/mol (30%) off for Si, Ge and their compounds, and 44 (54%) too low for metals' oxides. It orders only 24 of 35 clear pairs of films rightly, and wrongly makes nitride faster than silica in dilute HF, and Ge slower than Si in H₂O₂."], "members": [{"member": "Si(OH)₃–CH₃", "ωB97M-V": 158.2, "PBE0-D3(BJ)": 156.2, "r²SCAN-D4": 144.9, "LC-ωPBE-D3(BJ)": 173.5, "CCSD(T)": 160.3, "ωB97M-V in C-PCM": 150.0}, {"member": "Si(OH)₂F–CH₃", "ωB97M-V": 172.5, "PBE0-D3(BJ)": 169.2, "r²SCAN-D4": 151.7, "LC-ωPBE-D3(BJ)": 188.3, "CCSD(T)": 176.7, "ωB97M-V in C-PCM": 162.7}, {"member": "Si(OH)F₂–CH₃", "ωB97M-V": 151.5, "PBE0-D3(BJ)": 153.3, "r²SCAN-D4": 135.7, "LC-ωPBE-D3(BJ)": 159.3, "CCSD(T)": 161.5, "ωB97M-V in C-PCM": 143.3}, {"member": "SiF₃–CH₃", "ωB97M-V": 122.4, "PBE0-D3(BJ)": 125.4, "r²SCAN-D4": 107.9, "LC-ωPBE-D3(BJ)": 128.9, "CCSD(T)": 133.6, "ωB97M-V in C-PCM": 116.2}], "agreement": {"margin": 4.0, "all methods": {"on_each_member's_sign": {"agree": 4, "disagree": 0}, "on_each_pair's_order": {"agree": 5, "disagree": 0, "too_close_to_tell": 1}}, "PBE0-D3(BJ) against ωB97M-V": {"on_each_member's_sign": {"agree": 4, "disagree": 0}, "on_each_pair's_order": {"agree": 5, "disagree": 0, "too_close_to_tell": 1}, "mean_difference": -0.125, "mean_absolute_difference_as_percent_of_the_mean_size": 1.7, "mean_absolute_difference_in_changes_between_members_as_percent_of_their_mean_size": 14.5}, "r²SCAN-D4 against ωB97M-V": {"on_each_member's_sign": {"agree": 4, "disagree": 0}, "on_each_pair's_order": {"agree": 6, "disagree": 0}, "mean_difference": -16.1, "mean_absolute_difference_as_percent_of_the_mean_size": 10.7, "mean_absolute_difference_in_changes_between_members_as_percent_of_their_mean_size": 15.2}, "LC-ωPBE-D3(BJ) against ωB97M-V": {"on_each_member's_sign": {"agree": 4, "disagree": 0}, "on_each_pair's_order": {"agree": 6, "disagree": 0}, "mean_difference": 11.4, "mean_absolute_difference_as_percent_of_the_mean_size": 7.5, "mean_absolute_difference_in_changes_between_members_as_percent_of_their_mean_size": 22.5}, "CCSD(T) against ωB97M-V": {"on_each_member's_sign": {"agree": 4, "disagree": 0}, "on_each_pair's_order": {"agree": 5, "disagree": 0, "too_close_to_tell": 1}, "mean_difference": 6.88, "mean_absolute_difference_as_percent_of_the_mean_size": 4.5, "mean_absolute_difference_in_changes_between_members_as_percent_of_their_mean_size": 21.1}, "ωB97M-V in C-PCM against ωB97M-V": {"on_each_member's_sign": {"agree": 4, "disagree": 0}, "on_each_pair's_order": {"agree": 6, "disagree": 0}, "mean_difference": -8.1, "mean_absolute_difference_as_percent_of_the_mean_size": 5.4, "mean_absolute_difference_in_changes_between_members_as_percent_of_their_mean_size": 6.9}}}]}